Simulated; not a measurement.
{"property": "local vibrational modes of a defect", "host": "polar orthorhombic HfO₂", "formula": "HfO2", "defect": "N on a site of O paired with an interstitial H", "symbol": "N_O–H_i", "charge": "+2", "space_group_of_the_host": "Pca2_1", "series": ["Local modes of an interstitial H paired with another defect, in polar orthorhombic HfO₂", "Local modes of N_O–H_i in polar orthorhombic HfO₂, by charge", "Local modes of N_O–H_i(+2) across hosts"], "method": "Every value is calculated by DFT, and not measured, in the plane-wave PAW program VASP 6.6.1, and is in the meta-GGA r²SCAN unless it's under another method's name. The cell has 96 sites, on the lattice of r²SCAN in our DFT code, with one mean-value k-point, a cutoff of 500 eV and the PAW files H_GW, Hf_sv_GW, N_GW_new and O_GW_new. Its charge has a uniform background, and its forces no correction for that. Each run began with a rough one in PBEsol, from neutral atoms, whose mismatch in charge can set off a BRMIX warning there. The form and spin that it starts from were the lowest at this charge in HSE06, in a search of many sites, shapes and spins in our DFT code, on an earlier build, in which this charge is stable for some Fermi levels. That leaves out states whose carrier spreads into the host's bands. Such a search misses a lower form in about 4% of cases. r²SCAN relaxed that start, and moved each light atom (H#2 and N#1) by ±0.02 Å along three axes. The other force constants began as the perfect supercell's in r²SCAN, with guessed springs for new bonds. Those that a local mode needs were then calculated, by further moves along it, until at least 95% of it lay along calculated moves. That analysis is by our own code. To compare methods, the screened hybrid HSE06 and the GGAs PBEsol and RPBE were each set to relax the defect in that cell, and to move it there along the highest of those modes, up to three (only the highest of a degenerate set), allowing for a small change in their shape. All keep that one lattice. Each method's own would change its values. A stretch's anharmonic levels solve Schrödinger's equation on r²SCAN's curve along that mode alone. That leaves out its coupling to bends, rotation and the neighbours' own motion, which matters most for H between two atoms or in a strong hydrogen bond. There is no dispersion term, spin–orbit coupling, temperature or zero-point expansion of the lattice.", "lab_check": "For modes of H, r²SCAN passed a check against 43 measured lines, mostly stretches, in Si, Ge, III–V and II–VI compounds and oxides. Taking the anharmonic fundamental where one is given, it was 3.3% off on average and 12% at worst, and its changes between defects in one host were 15% off, with the right sign in all 61 that were over 3%. Ten of those stretches have only a harmonic value, which was 5% too high on average. With the same anharmonic shifts, HSE06 was about 4% off (mostly too high), PBEsol 6% (mostly too low) and RPBE 3%. For modes of heavier atoms, r²SCAN passed a check against 45 measured lines in semiconductors, with none in an oxide. It found no mode for one. Its harmonic values of the rest were 2.0% off on average and 9% at worst, and its changes between defects in one host were 8% off, with the right sign in 269 of the 270 that were over 3%. HSE06 was about 2% off, and PBEsol and RPBE 3 to 4% too low. Over both H and heavier atoms, 45 isotope shifts were 4.6% off. Most of the measured lines were read in abstracts, reviews and tables, and no mode in a gap of the host's bands was among them.", "known_error": "In 95 defects in oxides, nitrides and other crystals with wide gaps, a cell of about twice this size changed local modes by 0.5% on average and 2.6% at most, but for one that relaxed otherwise. A 2×2×2 k-mesh changed those of about 120 defects by 0.2% on average and 3% at most. Harder PAW files at 950 eV changed 115 defects' modes by 0.5% on average and 7% at most. Moving every atom changed three defects' by at most 0.2%. A mode near a band's edge can count as local in one cell and not in another, and one can be missed if it's weakly localised, above all in a gap, or if it lies mostly on a displaced neighbour. Under 1,000 cm⁻¹ HSE06's values, which come from its forces, are now and then rough. ", "definitions": "A local mode here lies outside the perfect crystal's phonon bands (over 1% above their top, or in a gap and 2.5% clear of them), and has at least 30% of its kinetic energy on the light atoms and their neighbours. The defect's other atoms may have modes of their own, which are given apart, and only where they were calculated and lie over 2% above the bands. The point group is that of the atoms within about 3 Å of the defect, to 0.05 Å. Modes that it makes degenerate are given as one, at their mean, since the cell's shape and its k-points can split them, and can lower the point group too. Wavenumbers are harmonic unless they're called anharmonic, and are for each element's commonest isotope. Whether a mode shows in infrared absorption or Raman scattering isn't calculated. A light atom's force constants and own wavenumbers are with every other atom held, along its three principal axes, and aren't lines of a spectrum. Its quartiles are those of the wavenumbers among which its kinetic energy along that axis is shared once all atoms move. Inside the host's bands these are rough, since they rest mostly on the perfect crystal's force constants, and are no sharp lines. A small v is a vacancy.", "structure_in_r²SCAN": {"shape": "One N lies 0.89 Å from a 3-fold site of O, with 1 H at 1.02 Å, 1 O at 1.50 Å and 2 Hf at 2.11 to 2.22 Å. One H lies between the sites, with 1 N at 1.02 Å and 3 O at 1.95 to 2.22 Å. Those two atoms are 1.02 Å apart.", "point_group": "C1", "atoms_Å": {"N#1": "0.000 0.000 0.000", "H#2": "-0.009 0.702 0.736", "O#3": "1.442 -0.413 0.048", "Hf#4": "-0.043 -1.893 0.934", "Hf#5": "-0.269 1.145 -1.885", "O#6": "1.179 2.027 2.029"}, "largest_force_left_eV/Å": 0.007}, "electrons_in_r²SCAN": {"net_spin_μB": 0, "least_gap_within_one_spin_at_the_k_point_eV": 4.52, "energies_of_other_net_spins_above_it_unrelaxed_eV": {"2 μB": 4.31}}, "top_of_the_host's_phonon_bands_in_r²SCAN": "786 cm⁻¹, from the force constants of a perfect cell of 144 sites. Those lack the long-range field of the longest longitudinal optical waves, which may lie higher, or in a gap. Without that field a gap among the optical bands can also close, and a mode in it then isn't listed.", "local_modes": [{"r²SCAN_wavenumber_cm⁻¹": 3427, "degeneracy": 1, "lies": "336% above the host's phonon bands", "motion": "It mainly stretches N#1–H#2.", "shares_of_its_kinetic_energy": {"H#2": 0.94, "N#1": 0.06}, "moves_for_a_longest_of_1": {"N#1": "0.00 -0.05 -0.05", "H#2": "0.00 0.70 0.72"}, "changes_of_bonds_with_those_moves": {"N#1–H#2": 1.07}, "isotopes_in_r²SCAN": [{"change": "D in place of H at H#2", "wavenumber_cm⁻¹": 2502, "shift_cm⁻¹": -925.1, "ratio_of_H's_to_D's": 1.37}, {"change": "¹⁵N in place of ¹⁴N at N#1", "wavenumber_cm⁻¹": 3420, "shift_cm⁻¹": -7.3}], "anharmonic_in_r²SCAN": {"fundamental_cm⁻¹": 3275, "change_from_the_harmonic_%": -4.4, "first_overtone_cm⁻¹": 6393, "fundamental_with_D_cm⁻¹": 2421, "ratio_of_H's_to_D's": 1.353, "change_in_N#1–H#2_in_Å_and_energy_in_eV": ["-0.260 2.631", "-0.130 0.465", "0.000 0.000", "0.130 0.262", "0.260 0.811", "0.391 1.432"]}, "by_method_cm⁻¹": {"r²SCAN": 3427, "HSE06": 3489, "PBEsol": 3272, "RPBE": 3357}, "methods'_range_as_%_of_their_mean": 6.4}, {"r²SCAN_wavenumber_cm⁻¹": 1377, "degeneracy": 1, "lies": "75% above the host's phonon bands", "motion": "H#2 moves across its bond to N#1: a bend, or wag.", "shares_of_its_kinetic_energy": {"H#2": 0.91, "N#1": 0.04, "O#3": 0.04}, "moves_for_a_longest_of_1": {"N#1": "0.03 0.03 0.04", "H#2": "-0.98 0.16 -0.09", "O#3": "0.03 -0.04 -0.03"}, "isotopes_in_r²SCAN": [{"change": "D in place of H at H#2", "wavenumber_cm⁻¹": 1020, "shift_cm⁻¹": -357.3, "ratio_of_H's_to_D's": 1.35}, {"change": "¹⁵N in place of ¹⁴N at N#1", "wavenumber_cm⁻¹": 1375, "shift_cm⁻¹": -2.0}, {"change": "¹⁸O in place of ¹⁶O at O#3", "wavenumber_cm⁻¹": 1374, "shift_cm⁻¹": -3.3}], "by_method_cm⁻¹": {"r²SCAN": 1377, "HSE06": 1404, "PBEsol": 1320, "RPBE": 1334}, "methods'_range_as_%_of_their_mean": 6.2}, {"r²SCAN_wavenumber_cm⁻¹": 900, "degeneracy": 1, "lies": "14% above the host's phonon bands", "motion": "H#2 moves across its bond to N#1: a bend, or wag.", "shares_of_its_kinetic_energy": {"H#2": 0.72, "N#1": 0.22, "O#3": 0.03}, "moves_for_a_longest_of_1": {"N#1": "-0.04 0.12 -0.08", "H#2": "-0.16 -0.69 0.71", "O#3": "0.05 -0.01 0.00"}, "changes_of_bonds_with_those_moves": {"N#1–O#3": 0.13, "N#1–Hf#4": 0.14, "N#1–Hf#5": -0.13}, "isotopes_in_r²SCAN": [{"change": "D in place of H at H#2", "no_value": "It then mixes with other modes, or no longer counts as local."}, {"change": "¹⁵N in place of ¹⁴N at N#1", "wavenumber_cm⁻¹": 894, "shift_cm⁻¹": -5.8}, {"change": "¹⁸O in place of ¹⁶O at O#3", "wavenumber_cm⁻¹": 898, "shift_cm⁻¹": -1.2}], "by_method_cm⁻¹": {"r²SCAN": 900, "HSE06": 911, "PBEsol": 871, "RPBE": 888}, "methods'_range_as_%_of_their_mean": 4.4}, {"r²SCAN_wavenumber_cm⁻¹": 820, "degeneracy": 1, "lies": "4% above the host's phonon bands, but so near them that the longest longitudinal optical waves, which the cell lacks, may reach it", "motion": "It mainly stretches O#3–N#1.", "shares_of_its_kinetic_energy": {"N#1": 0.43, "O#3": 0.39, "H#2": 0.15}, "moves_for_a_longest_of_1": {"N#1": "-0.41 0.18 -0.10", "H#2": "0.18 0.74 -0.65", "O#3": "0.41 -0.03 0.03"}, "changes_of_bonds_with_those_moves": {"N#1–O#3": 0.85, "N#1–Hf#4": 0.2, "N#1–Hf#5": -0.23}, "isotopes_in_r²SCAN": [{"change": "D in place of H at H#2", "no_value": "It then mixes with other modes, or no longer counts as local."}, {"change": "¹⁵N in place of ¹⁴N at N#1", "wavenumber_cm⁻¹": 808, "shift_cm⁻¹": -12.1}, {"change": "¹⁸O in place of ¹⁶O at O#3", "wavenumber_cm⁻¹": 803, "shift_cm⁻¹": -17.3}]}], "light_atoms_in_r²SCAN": [{"atom": "H#2", "neighbours_Å": {"N#1": 1.017}, "nearest_N_O_or_F_that_it_faces": "O#6, at 2.20 Å from it and 3.10 Å from N#1, with an angle of 147° at the H", "principal_axes": [{"axis": "-0.01 0.70 0.71", "force_constant_eV/Å²": 40.8, "own_wavenumber_cm⁻¹": 3318, "quartiles_cm⁻¹": [3430, 3430, 3430]}, {"axis": "0.98 -0.13 0.14", "force_constant_eV/Å²": 6.44, "own_wavenumber_cm⁻¹": 1318, "quartiles_cm⁻¹": [1380, 1380, 1380]}, {"axis": "0.19 0.70 -0.69", "force_constant_eV/Å²": 2.75, "own_wavenumber_cm⁻¹": 861, "quartiles_cm⁻¹": [820, 900, 900]}], "harmonic_zero_point_energy_saved_by_D_meV": 97}, {"atom": "N#1", "neighbours_Å": {"H#2": 1.017, "O#3": 1.5, "Hf#4": 2.111, "Hf#5": 2.221}, "principal_axes": [{"axis": "0.02 0.78 0.63", "force_constant_eV/Å²": 50.1, "own_wavenumber_cm⁻¹": 986, "quartiles_cm⁻¹": [350, 440, 490]}, {"axis": "-0.27 0.61 -0.74", "force_constant_eV/Å²": 27.4, "own_wavenumber_cm⁻¹": 730, "quartiles_cm⁻¹": [630, 720, 820]}, {"axis": "0.96 0.15 -0.22", "force_constant_eV/Å²": 19.3, "own_wavenumber_cm⁻¹": 612, "quartiles_cm⁻¹": [260, 670, 820]}]}], "bonds_by_method_Å": {"H#2···O#6": {"r²SCAN": 2.2, "HSE06": 2.232, "PBEsol": 2.185, "RPBE": 2.154}, "N#1–H#2": {"r²SCAN": 1.017, "HSE06": 1.014, "PBEsol": 1.033, "RPBE": 1.023}}, "host_crystal": {"primitive_cell_Å": ["0.0000 5.0301 0.0000", "0.0000 0.0000 5.0588", "5.2461 0.0000 0.0000"], "supercell_matrices": {"96 sites": [[0, 0, 2], [1, 2, 0], [-2, 0, 1]]}}, "run_times": ["r²SCAN relaxation, force constants and local modes, in VASP, in the small cell (97 atoms): 3,032 s on 32 vCPUs (AMD EPYC).", "HSE06 relaxation and displacements, in VASP, in the small cell (97 atoms): 6,367 s on 32 vCPUs (AMD EPYC).", "PBEsol relaxation and displacements, in VASP, in the small cell (97 atoms): 839 s on 16 vCPUs (AMD EPYC).", "RPBE relaxation and displacements, in VASP, in the small cell (97 atoms): 1,298 s on 16 vCPUs (Intel Xeon).", "r²SCAN single point at another spin, in VASP, in the small cell (97 atoms): 302 s on 32 vCPUs (AMD EPYC)."]}